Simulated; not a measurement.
{"property": "segregation of a dopant, solute or vacancy to a planar fault", "host": "BN", "host_structure": "zinc-blende", "fault": "coherent twin boundary on (1 1 1)", "guest": "interstitial Cu, at a charge of +1", "series": ["Interstitials at the coherent twin boundary on (1 1 1) in zinc-blende BN"], "definition": "A segregation energy is that of the cell with the guest at a site, less that with it at the reference, 8.3 Å from the fault's middle. A negative one means that the fault binds the guest. The twin is a rotated one, which keeps the crystal's polarity. The cell has a uniform background of opposite charge, and no free carriers. The record is for this charge alone, which needn't be the stable one. The fault is polar: in r²SCAN an electron's potential energy steps by +0.04 eV across it, as the height rises towards the cation face. So a positive guest lies 0.040 eV higher anywhere below the fault, until free carriers screen the step. Its energies are shifted to count from the crystal on the other side, with the repeated cell's own field taken out. Every method takes r²SCAN's step, so they agree more than they otherwise would.", "method": "r²SCAN, with plane waves and PAW, in a fixed periodic cell of 384 sites, in which the faults lie 17 Å apart and the guest 8.8 Å from its images. The learned potential PET-MAD, which knows no charge, relaxed 46 starts, in the empty spheres and bonds near the fault and far from it. r²SCAN relaxed every atom from 26 starts, among them the potential's lowest forms, shaken and without symmetry. The plane waves faded out smoothly about a cutoff of 510 eV, with Gaussian smearing of 0.01 eV, and energies are taken to zero width. The k-mesh was 3×3×1, shifted off Γ. The DFT code's search for lower electronic states ran on each final structure, and included magnetic ones. HSE06 and PBEsol repeated the main sites as single points on r²SCAN's structures, at 480 and 480 eV. The structures were scaled by 0.999 for PBEsol, which brings the pure host to that functional's own volume. There is no spin–orbit coupling, and no vibration or temperature. Neighbours are listed out to 1.91 Å, or to 1.22 times the nearest one's distance if that is more.", "known_errors": "No segregation energy has been checked against a measurement. Wider or longer cells moved ten guests' energies by 0.003 eV (3%) on average, and at most by 0.019. A search with about three times the starts, and harder shakes, changed one of 32 cases drawn at random by over 0.01 eV: an interstitial H, by 0.08. None of those guests had a lone pair.", "segregation_energy_on_the_lowest_site_found_in_the_fault's_own_layers_eV": {"r2SCAN": -0.622, "HSE06": -0.605, "PBEsol": -0.594}, "agreement": "The methods agree on the sign. They span 0.028, or 5% of their mean size.", "sites": [{"height_ang": 0.01, "segregation_energy_eV": {"r2SCAN": -0.622, "HSE06": -0.605, "PBEsol": -0.594}, "r2SCAN": {"neighbours_ang": "1 N at 1.741, 1 N at 1.754, 1 B at 1.811, 1 B at 1.819, 1 N at 1.833, 1 B at 1.919", "bader_charge_e": 0.55, "gap_on_a_mesh_that_misses_the_band_edges_eV": 3.61}}, {"height_ang": -0.01, "segregation_energy_eV": {"r2SCAN": -0.39}, "r2SCAN": {"neighbours_ang": "1 N at 1.728, 1 B at 1.750, 2 N at 1.921, 2 B at 1.941, 2 N at 2.002, 2 B at 2.052", "bader_charge_e": 0.62, "gap_on_a_mesh_that_misses_the_band_edges_eV": 3.76}}, {"height_ang": 0.87, "segregation_energy_eV": {"r2SCAN": -0.294}, "r2SCAN": {"neighbours_ang": "3 N at 1.748, 3 B at 1.852", "bader_charge_e": 0.55, "gap_on_a_mesh_that_misses_the_band_edges_eV": 3.84}}, {"height_ang": -0.9, "segregation_energy_eV": {"r2SCAN": 0.057}, "r2SCAN": {"neighbours_ang": "3 N at 1.777, 3 B at 1.804", "bader_charge_e": 0.54, "gap_on_a_mesh_that_misses_the_band_edges_eV": 3.95}}, {"height_ang": -1.99, "segregation_energy_eV": {"r2SCAN": 0.184}, "r2SCAN": {"neighbours_ang": "1 N at 1.688, 1 N at 1.719, 1 B at 1.785, 2 N at 1.881, 2 B at 2.003, 1 B at 2.016, 1 B at 2.021", "bader_charge_e": 0.57, "gap_on_a_mesh_that_misses_the_band_edges_eV": 3.84}}, {"height_ang": 2.05, "segregation_energy_eV": {"r2SCAN": -0.092}, "r2SCAN": {"neighbours_ang": "1 N at 1.764, 1 N at 1.770, 1 N at 1.789, 1 B at 1.820, 1 B at 1.827, 1 B at 1.871", "bader_charge_e": 0.56, "gap_on_a_mesh_that_misses_the_band_edges_eV": 3.93}}, {"height_ang": -2.09, "segregation_energy_eV": {"r2SCAN": 0.045}, "r2SCAN": {"neighbours_ang": "1 N at 1.758, 1 N at 1.770, 1 N at 1.776, 1 B at 1.822, 1 B at 1.834, 1 B at 1.853", "bader_charge_e": 0.56, "gap_on_a_mesh_that_misses_the_band_edges_eV": 3.81}}, {"height_ang": 2.87, "segregation_energy_eV": {"r2SCAN": 0.279}, "r2SCAN": {"neighbours_ang": "3 N at 1.742, 3 B at 1.855, 1 N at 2.084", "bader_charge_e": 0.55, "gap_on_a_mesh_that_misses_the_band_edges_eV": 3.94}}, {"height_ang": -3.14, "segregation_energy_eV": {"r2SCAN": 0.341}, "r2SCAN": {"neighbours_ang": "3 N at 1.759, 3 B at 1.819", "bader_charge_e": 0.54, "gap_on_a_mesh_that_misses_the_band_edges_eV": 3.91}}, {"height_ang": -4.08, "segregation_energy_eV": {"r2SCAN": 0.16}, "r2SCAN": {"neighbours_ang": "1 N at 1.689, 1 N at 1.719, 1 B at 1.781, 1 N at 1.883, 1 N at 1.888, 1 B at 1.997, 1 B at 2.002, 1 B at 2.019, 1 B at 2.025", "bader_charge_e": 0.57, "gap_on_a_mesh_that_misses_the_band_edges_eV": 3.82}}, {"height_ang": 4.18, "segregation_energy_eV": {"r2SCAN": 0.002}, "r2SCAN": {"neighbours_ang": "1 N at 1.758, 1 N at 1.768, 1 N at 1.782, 1 B at 1.815, 1 B at 1.838, 1 B at 1.855", "bader_charge_e": 0.56, "gap_on_a_mesh_that_misses_the_band_edges_eV": 3.85}}, {"height_ang": -4.18, "segregation_energy_eV": {"r2SCAN": 0.045}, "r2SCAN": {"neighbours_ang": "1 N at 1.757, 1 N at 1.765, 1 N at 1.781, 1 B at 1.816, 1 B at 1.839, 1 B at 1.858", "bader_charge_e": 0.56, "gap_on_a_mesh_that_misses_the_band_edges_eV": 3.8}}, {"height_ang": 6.26, "segregation_energy_eV": {"r2SCAN": 0.001}, "r2SCAN": {"neighbours_ang": "1 N at 1.757, 1 N at 1.766, 1 N at 1.782, 1 B at 1.815, 1 B at 1.839, 1 B at 1.857", "bader_charge_e": 0.56, "gap_on_a_mesh_that_misses_the_band_edges_eV": 3.8}}, {"height_ang": -6.26, "segregation_energy_eV": {"r2SCAN": 0.041}, "r2SCAN": {"neighbours_ang": "1 N at 1.757, 1 N at 1.766, 1 N at 1.782, 1 B at 1.815, 1 B at 1.839, 1 B at 1.857", "bader_charge_e": 0.56, "gap_on_a_mesh_that_misses_the_band_edges_eV": 3.79}}, {"height_ang": 8.35, "role": "the reference", "stands_at_eV": 0.0, "r2SCAN": {"neighbours_ang": "1 N at 1.757, 1 N at 1.766, 1 N at 1.782, 1 B at 1.815, 1 B at 1.839, 1 B at 1.857", "bader_charge_e": 0.56, "gap_on_a_mesh_that_misses_the_band_edges_eV": 3.8}}], "clean_fault_r2SCAN": {"energy_mJ_per_m2": 93.8, "expansion_along_the_normal_ang": 0.019, "volume_for_each_site_ang3": 5.89}, "perfect_crystal_r2SCAN": {"space_group": "F-43m (216)", "unstrained_cell_to_which_the_indices_refer": {"a_ang": 3.61, "b_ang": 3.61, "c_ang": 3.61, "alpha": 90.0, "beta": 90.0, "gamma": 90.0}, "bulk_modulus_at_fixed_shape_and_sites_GPa": 391, "unstrained_gap_eV": 5.0}, "structures_r2SCAN": {"about": "The atoms are those nearest the guest, in Å from it, with z along the fault's normal.", "cell_ang": [[7.657, -4.421, 0.0], [0.0, 8.842, 0.0], [0.0, 0.0, 33.382]], "at_a_height_of_0.01_ang": ["Cu 0.000 0.000 0.000", "N -0.393 -0.653 -1.566", "N -0.396 1.532 0.756", "B -0.411 1.610 -0.721", "B -0.391 -0.759 1.606", "N 0.925 -1.210 1.020", "B 0.914 -1.241 -1.143", "N -1.657 -1.170 0.843", "B -1.666 -1.203 -0.901", "N 0.912 1.910 -1.348", "N 2.146 1.097 0.798", "B 0.917 1.945 1.354", "B 2.157 1.102 -0.793", "N 2.161 -0.401 -1.366", "B 2.179 -0.393 1.391", "N -1.697 1.897 -1.349"], "at_the_reference": ["Cu 0.000 0.000 0.000", "N -0.608 1.218 1.111", "N -0.803 -0.313 -1.542", "N 0.785 -1.389 0.793", "B -0.696 1.166 -1.205", "B 0.961 -1.389 -0.728", "B 0.720 0.659 1.580", "N -1.838 -1.103 0.787", "B 1.951 1.083 -0.779", "B -1.875 0.394 1.419", "B -1.939 -1.110 -0.846", "N 0.662 1.842 -1.374", "B -0.565 -1.932 1.333", "N 1.997 -0.426 -1.302", "N 1.973 1.135 0.837"]}, "run_times": ["r²SCAN relaxation of the perfect crystal, in the DFT code (2 atoms): 6 s on 8 vCPUs (AMD EPYC).", "r²SCAN relaxation of a fault, with single points of it and of the perfect crystal, in the DFT code, 2 runs (32 to 68 atoms): 139 to 460 s each on 16 vCPUs (Intel Xeon).", "a search of a guest's sites and forms on the learned potential PET-MAD (384 atoms): 966 s on 32 vCPUs (AMD EPYC).", "r²SCAN runs of the wide cell without a guest, in the DFT code, 2 runs (384 atoms): 42 to 224 s each on 16 vCPUs (AMD EPYC, Intel Xeon).", "r²SCAN relaxation and single point of a guest at one site, in the DFT code, 26 runs (385 atoms): 557 to 2,639 s each on 16 vCPUs (AMD EPYC, Intel Xeon).", "HSE06 single points on r²SCAN's structures, in the DFT code (385 atoms): 83 s on one H100.", "PBEsol search for the perfect crystal's volume, in the DFT code (2 atoms): 4 s on 8 vCPUs (AMD EPYC).", "PBEsol single points on r²SCAN's structures, in the DFT code, 2 runs (385 atoms): 277 to 487 s each on 16 vCPUs (AMD EPYC, Intel Xeon)."]}